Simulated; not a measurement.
{"formula": "Pt2VSe3", "space_group": "P2_1/m", "property": "magnetic ground state among collinear orders", "method": {"name": "r²SCAN+rVV10", "program": "dft", "known_error": "On metals of V to Ni other than oxides and halides in our tests, it told rightly whether a magnet has a net moment or is an antiferromagnet in 82 of 96, made strong magnets' net moments 14% too large on average, and gave moments to 13 of 22 that have no magnetic order. Its competing phases and elements may have used any of our builds. Put on one zero, their energies agreed within 0.13 meV per atom in nine of ten, but about one magnetic run in fifty ended in another state."}, "notes": ["The moments are spins alone, and a site's is that within a sphere whose radius is about 0.4 of its atom's shortest bond.", "A label such as Pt2 counts that element's sites, in the structure's order.", "The values with spin–orbit coupling rest on a further run, with no atom moved and the spins started along c. All the others leave it out.", "Plain r²SCAN's moments in the antiferromagnetic metals that we tested were about right where the measured ones are large, but 1 to 2 μB too high where those are about 2 μB or less. Plain r²SCAN also gives moments, small or large, to many metals that have no magnetic order.", "Without a U, r²SCAN+rVV10 can turn an insulating sulfide or selenide with moments into a metal, as r²SCAN did GaV₄S₈ in our tests, though most such metals had no gap in HSE06 either."], "caution": "Some of these results are doubtful; see the notes after them.", "values": {"magnetic_order": "antiferromagnetic", "kind_of_order_is_decided_in_this_method": true, "net_moment_μB_per_formula_unit": 0.0, "site_moments_μB": {"Pt2": [0.06, -0.06], "V": [0.9, -0.9], "Se1": [0.07, -0.07], "Se2": [0.04, -0.04], "Se3": [0.07, -0.07]}, "with_spin_orbit": {"sizes_of_spin_moments_μB": {"V": 0.91}}, "without_it_on_the_same_k_points": {"sizes_of_spin_moments_μB": {"V": 0.91}}, "list_of_orders": [{"order": "spins opposed in none of the V–V pairs at 3.56 Å, all at 4.86 Å, none at 6.13 Å and all at 6.64 Å", "energy_meV_per_magnetic_atom": -1.9}, {"order": "the ground state's order (spins opposed in none of the V–V pairs at 3.56 Å, all at 4.86 Å, all at 6.13 Å and none at 6.64 Å)", "energy_meV_per_magnetic_atom": -1.3}, {"order": "spins opposed in none of the V–V pairs at 3.56 Å, all at 4.86 Å, none at 6.13 Å and none at 6.64 Å", "energy_meV_per_magnetic_atom": -0.3}, {"order": "parallel spins (0.6 μB on V)", "energy_meV_per_magnetic_atom": 0}, {"order": "spins opposed in all of the V–V pairs at 3.56 Å, half at 4.86 Å, half at 6.13 Å and half at 6.64 Å", "energy_meV_per_magnetic_atom": 8.4}]}, "structure": {"cell": {"a": 7.205, "b": 3.577, "c": 10.526, "beta": 112.66}, "sites": [["Pt", "2e", 0.0767, 0.25, 0.4389], ["Pt", "2e", 0.5032, 0.25, 0.0948], ["V", "2e", 0.2641, 0.25, 0.705], ["Se", "2e", 0.6302, 0.25, 0.8089], ["Se", "2e", 0.674, 0.25, 0.4752], ["Se", "2e", 0.8788, 0.25, 0.1829]], "relaxed_in": "r²SCAN+rVV10", "starting_structure": "a guess, made by putting other elements into a known structure and scaling its cell"}, "ground_state": {"method": "r²SCAN+rVV10", "program": "dft", "energy_above_hull_meV_per_atom": 258}, "notes_on_the_results": {"notes": ["By their coarse meshes of k-points, the list's energies can be several meV off.", "The crystal's relaxation moved far from the starting structure.", "Spins are parallel out to 3.58 Å, and opposed in all of the V–V pairs at 4.86 Å and in all at 6.09 Å. The spins form alternating (101) layers, 4.7 Å apart.", "This is the lowest state found from 12 collinear starts. The list's distances and energies, per V, are from rougher runs with fewer k-points, on the structure relaxed from parallel spins. With the two compared states relaxed and with the full k-points, this state lies 5.2 meV per V below parallel spins. The order that is lowest in the list has no final run to set against this one, so the pattern of the opposed spins is in doubt. The list leaves out further states, from +0.2 up."]}}